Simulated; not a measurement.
{"formula": "La2BC", "space_group": "C2/m", "property": "orbital make-up of the electronic states", "method": {"name": "r²SCAN+rVV10, with Löwdin's projections of the states", "program": "our DFT code", "known_error": "In our tests on 61 crystals, our DFT code and VASP agreed within 0.05 eV on a centre and 1 point on a share nine times in ten, but another choice of orbitals often changes a share by 10 to 60% of itself, and typically moves a centre by 0.1 eV, or by 0.3 for an early metal's d and 0.7 for a metal's p."}, "notes": ["Our DFT code projects the states on free atoms' orbitals, made orthogonal by Löwdin's method, and our own script averages over energy, so counts and shares are approximate.", "A shell's centre is the mean energy of the middle 80% of its filled states, over all its element's atoms, and its marks are the means around their 10% and 90% points. Its count includes its share of the bonds, so a formally empty shell has one too.", "Energies are from the Fermi level, and states are counted down to −12 eV, or −17 for La 5d, B 2p and C 2p. A shell may have gaps between its marks, so its centre is a mean and needn't be a level. Weight in a distant band can pull a mark far out, and the centre too.", "Densities of states are of both spins, and are converged to about 5%, except beside narrow peaks and in dips. Those at the Fermi level are averaged over about 0.1 eV, so beside a steep edge they take in its tail.", "The rest of the states lies in shells that aren't named, such as most elements' outer s, or in no orbital, as between the atoms. Most metals' empty p shells aren't projected on, so their neighbours' counts and shares take in part of that weight.", "The d shell of La is wide enough to take in part of the neighbours' states, so its weight in the filled states and at the Fermi level can be too high.", "The f shell of La is empty in the free atom, so its count is mixed in from other states, and its weight in the filled states and at the Fermi level depends much on the projection."], "values": {"filled_shells": {"La 5d": {"electrons_per_atom": 1.9, "centre_eV": -2.03, "lower_mark_eV": -7.1, "upper_mark_eV": -0.2}, "La 4f": {"electrons_per_atom": 0.2, "centre_eV": -1.92, "lower_mark_eV": -6.0, "upper_mark_eV": -0.2}, "B 2p": {"electrons_per_atom": 2.3, "centre_eV": null, "lower_mark_eV": null, "upper_mark_eV": -0.9}, "C 2p": {"electrons_per_atom": 3.1, "centre_eV": -3.05, "lower_mark_eV": -6.2, "upper_mark_eV": -1.1}}, "states_at_the_fermi_level_per_eV_per_atom": 0.7, "mean_states_per_eV_per_atom_in_ranges_from_the_fermi_level": {"−1.5 to 0 eV": 0.58, "−0.3 to 0 eV": 0.67, "0 to 0.3 eV": 0.58, "0 to 1.5 eV": 0.69}, "shares_at_the_fermi_level_percent": {"La 5d": 61, "B 2p": 8, "C 2p": 8, "La 4f": 6, "the rest": 18}, "states_at_the_fermi_level_per_eV_per_atom_of_its_element": {"La 5d": 0.84, "La 4f": 0.083, "B 2p": 0.23, "C 2p": 0.21}}, "structure": {"cell": {"a": 13.995, "b": 3.782, "c": 9.581, "beta": 131.56}, "sites": [["La", "4i", 0.0504, 0, 0.3511], ["La", "4i", 0.2821, 0, 0.8677], ["B", "4i", 0.4297, 0, 0.3943], ["C", "4i", 0.3718, 0, 0.1943]], "relaxed_in": "r²SCAN+rVV10", "starting_structure": "a guess, made by putting other elements into another crystal's structure, and relaxing or resizing it with learned potentials"}, "ground_state": {"method": "r²SCAN+rVV10", "program": "our DFT code", "energy_above_hull_meV_per_atom": 0, "magnetic_order": "none"}, "notes_on_the_results": {"notes": ["Part of B 2p lies far down, among the s bands, which pull its lower mark down to −9.3 eV, and can pull its centre too, which comes out at −3.88 eV, so neither is given as a value.", "Within 1.5 eV of the Fermi level the density of states, per eV and atom and averaged over about 0.1 eV, is highest (0.91) at +0.95 eV. Within 1.5 eV of the Fermi level it is lowest (0.28) at the lower end of that range."]}, "run_times": {"this_property": ["Our DFT code, r²SCAN+rVV10 single point with density of states (8 atoms, 10×10×10 k-mesh, 18×18×18 k-mesh for the density of states): 90 s on 16 vCPUs (AMD EPYC)."]}}